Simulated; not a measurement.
{"series": "Local modes of C_Si–Mg_Si in β-Si₃N₄, by charge", "what_changes": "the charge", "about": "These values are gathered from the members' own records, and the series may have further members that aren't given here. A pair of members is compared in the methods that have both. The methods disagree on it if two put it in opposite orders, each by more than any stated margin, and it's otherwise too close to tell if one is within that margin. Signs are counted likewise. A percentage is null where the mean size is within the margin. Agreement between methods doesn't show that they're right.", "quantities": [{"quantity": "the harmonic wavenumber of the highest local vibrational mode of the defect's light atoms and their neighbours, in cm⁻¹", "methods_and_checks": ["Plane-wave PAW DFT in VASP, by finite displacements, in cells of 64 to 224 sites. Each method relaxes the defect itself, on one fixed lattice. A mode counts as local only outside the host's phonon bands, so a defect with none may still vibrate faster than one whose mode lies in a gap between them. Another method's value is for the mode that is highest in r²SCAN, though it may not be that method's own highest. It's r²SCAN's value times their ratio, which may be from a smaller cell or fewer k-points. A small v is a vacancy. For modes of heavier atoms, r²SCAN passed a check against 45 measured lines in semiconductors, with none in an oxide. It found no mode for one. Its harmonic values of the rest were 2.0% off on average and 9% at worst, and its changes between defects in one host were 8% off, with the right sign in 269 of the 270 that were over 3%. HSE06 was about 2% off, and PBEsol and RPBE 3 to 4% too low."], "members": [{"member": "-2", "note": "In r²SCAN it lies 27% above the host's phonon bands. The light atom with the largest share is C (58%), which is nearest to N at 1.32 Å and N at 1.41 Å.", "r²SCAN": 1424.0, "HSE06": 1456.0, "PBEsol": 1424.0, "RPBE": 1420.0}, {"member": "-1", "note": "In r²SCAN it lies 28% above the host's phonon bands. The light atom with the largest share is C (59%), which is nearest to N at 1.32 Å and N at 1.40 Å.", "r²SCAN": 1440.0, "HSE06": 1471.0, "PBEsol": 1445.0, "RPBE": 1439.0}, {"member": "0", "note": "In r²SCAN it lies 30% above the host's phonon bands. The light atom with the largest share is C (59%), which is nearest to N at 1.32 Å and N at 1.40 Å.", "r²SCAN": 1452.0, "HSE06": 1480.0, "PBEsol": 1458.0, "RPBE": 1451.0}], "agreement": {"margin": 10.0, "all methods": {"on_each_member's_sign": {"agree": 3, "disagree": 0}, "on_each_pair's_order": {"agree": 2, "disagree": 0, "too_close_to_tell": 1}}, "HSE06 against r²SCAN": {"on_each_member's_sign": {"agree": 3, "disagree": 0}, "on_each_pair's_order": {"agree": 2, "disagree": 0, "too_close_to_tell": 1}, "mean_difference": 30.3, "mean_absolute_difference_as_percent_of_the_mean_size": 2.1, "mean_absolute_difference_in_changes_between_members_as_percent_of_their_mean_size": 14.3}, "PBEsol against r²SCAN": {"on_each_member's_sign": {"agree": 3, "disagree": 0}, "on_each_pair's_order": {"agree": 3, "disagree": 0}, "mean_difference": 3.67, "mean_absolute_difference_as_percent_of_the_mean_size": 0.3, "mean_absolute_difference_in_changes_between_members_as_percent_of_their_mean_size": 21.4}, "RPBE against r²SCAN": {"on_each_member's_sign": {"agree": 3, "disagree": 0}, "on_each_pair's_order": {"agree": 3, "disagree": 0}, "mean_difference": -2.0, "mean_absolute_difference_as_percent_of_the_mean_size": 0.1, "mean_absolute_difference_in_changes_between_members_as_percent_of_their_mean_size": 10.7}}}]}